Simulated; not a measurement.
{"material": "P-6m2 TaN(10-10) on I4₁/a BaMoO₄(001)", "family": "metals on semiconductors and insulators", "design": {"substrate": "BaMoO4", "film": "TaN P-6m2", "fit": 1}, "method": "One abrupt interface between two stoichiometric slabs in vacuum, at 0 K, with the film strained to the substrate. Indices are on the axes of each space group's standard setting. Each crystal was relaxed beforehand in r²SCAN+rVV10 in VASP. The learned potential PET-MAD ranked its faces and endings, and with D3 chose the arrangement, and but for magnetic metals and some other magnets set the film's thinning and inner displacements and each slab's far face, which DFT holds as they are. r²SCAN+rVV10 in our DFT code (PAW, 480 eV, dipole correction) relaxed up to 6 Å on each side of the interface, and the same atoms of each slab alone, for up to three pairs of endings. The values are those of the pair with the highest work of separation less the cost of its two cuts, which is the potential's less what the bare slabs gain in DFT. Band edges are those of the unstrained bulk crystals in HSE06, plus any spin–orbit shift from r²SCAN in VASP, lined up by the atoms' potentials in each slab's middle, and followed to the interface along any field there.", "check_against_measurements": {"summary": "The barriers were compared with published measurements on 249 pairs, whatever face was measured and with a pair's two barriers related by its measured gap, and were 0.45 eV off for electrons and 0.53 for holes (root mean square), with the largest misses on wide gaps. Their differences between two substrates under one metal beat predicting none, though for electrons only narrowly without the gaps of over 5 eV, but those between two metals on one substrate didn't: they were 0.44 eV off against 0.38, though 70% of those measured at 0.2 eV or more had the right sign. The works were compared with those of 62 pairs, mostly from liquid drops on ceramics or glass and then raised by 28% (the median by which the solid metals' calculated surface energies exceed their liquids' measured surface tensions), and were 0.76 J/m² too high on average, most of all on nitrides, SiC and diamond, and their differences were worse than predicting none (1.04 against 0.54 J/m²). The dipole is unchecked. Where two metals' barriers were calculated to differ by 0.65 eV or more, the measured difference was typically a third of that, so a ranking of metals is the calculation's, and may not hold in real contacts. The 25 electron barriers that were calculated at 0.6 eV or less, with 1.5 eV or more for holes, were 0.5 eV too low on average. About a fifth of the library was added after this comparison: most of its magnets, ordered alloys and semimetals, every crystal of over 24 atoms, and those with Pr, Nd or a noble gas. Eleven electron barriers with those metals, seven of them Cr's, were then 0.77 eV off, or 0.43 without Cr on BN, which was 2.2 eV too low. Three more were stopped unfinished.", "properties": {"electron barrier": {"bar": "missed, with an error in a change of substrate of 0.63 eV, against a bar of 0.40 and 1.31 for predicting no change", "least_change_taken_as_resolved": "0.65 eV"}, "hole barrier": {"bar": "missed, with an error in a change of substrate of 0.80 eV, against a bar of 0.40 and 1.71 for predicting no change", "least_change_taken_as_resolved": "0.8 eV"}}, "failed": {"a barrier's change between two metals on one substrate": "an error of 0.44 eV, against a bar of 0.40 and 0.38 for predicting no change", "work of separation": "an error in a change of 1.04 J/m², against a bar of 0.45 and 0.54 for predicting no change"}}, "known_limit": "Against measurements of liquid metals on crystals with a gap, this method's works of separation did worse than predicting no change. They are those of ideal, clean faces, and can be many times the measured ones, above all on diamond, SiC and nitrides. Our DFT code often warns that a k-mesh, which is shifted off Γ, lacks the crystal's symmetry. For 107 bulk crystals with that warning, the HSE06 gaps were within 0.1 eV of VASP's. Its effect on the slabs is untested.", "warnings": ["Nothing tests how far the two crystals would react in time, or whether this interface could be grown. Other faces, endings or oxygen contents can give very different values."], "substrate": {"formula": "BaMoO4", "space_group": "I4_1/a", "lattice_lengths_A": [5.588, 5.588, 12.626], "face": "(001)", "cells_in_the_ending": 1, "outer_planes_before_relaxing": "O₂, BaMo at 1.0 Å, O₂ at 2.0 Å", "on_the_relaxed_bare_face": "each element's outermost atom lies at a depth of 0.0 Å for O, 0.9 Å for Ba and 1.0 Å for Mo", "hse06_gap_eV": 5.52, "r2scan_rvv10_gap_without_spin_orbit_coupling_eV": 4.45, "spin_orbit_coupling_included": true, "bare_ionisation_energy_eV": 7.99, "bare_electron_affinity_eV": 2.47}, "film": {"formula": "TaN", "space_group": "P-6m2", "lattice_lengths_A": [2.931, 2.931, 2.881], "face": "(10-10)", "cells_in_the_ending": 1, "outer_planes_before_relaxing": "N, Ta at 0.8 Å, N at 2.5 Å", "on_the_relaxed_bare_face": "each element's outermost atom lies at a depth of 0.0 Å for N and 0.7 Å for Ta", "note": "The lattice lengths are the unstrained crystal's, and the bare levels the strained film's.", "bare_work_function_eV": 5.54}, "fit": "4 cells of TaN(10-10) on 1 of BaMoO₄(001), with [1-210] along [100], in 31.2 Å² and 76 atoms; the film is strained by −3.0% and −4.7% in the plane and +1.8% along its normal", "values": {"electron_barrier_eV": 0.62, "hole_barrier_eV": 4.9, "work_of_separation_J_per_m2": 0.35, "shortest_distance_across_A": 1.95, "interface_dipole_eV": 2.45}, "standard_errors": {}, "definitions": {"electron_barrier_eV": "The substrate's conduction edge less the Fermi level.", "hole_barrier_eV": "The Fermi level less the substrate's valence edge.", "work_of_separation_J_per_m2": "The energy to part the interface into two relaxed slabs, with the film still strained.", "shortest_distance_across_A": "The shortest distance between an atom of the substrate and one of the film.", "interface_dipole_eV": "How far joining raises the film's levels against the substrate's, from where a common vacuum level puts them."}, "search": ["the learned potential PET-MAD, with D3's dispersion, relaxed 32 placings, and has a work of separation of 0.98 J/m² for this one", "BaMoO₄ ends, before relaxing and in one cell of its face, in O₂, BaMo at 1.0 Å, O₂ at 2.0 Å", "TaN ends, before relaxing and in one cell of its face, in N, Ta at 0.8 Å, N at 2.5 Å"], "other_endings": [], "bonding": "shortest distance across 1.95 Å (Ta–O, the film's atom first); contacts within 1.17 times their covalent radii and 0.7 Å of both atoms' shortest: Ta–O 3.2 per nm² at 1.95 Å, N–Ba 3.2 per nm² at 3.20 Å", "structure": {"cell_A": [[5.588, 0.0, 0.0], [0.0, 5.588, 0.0], [0.0, 0.0, 44.8]], "symbols": "O O Ba Mo O O O O Ba Mo O O O O Ba Mo O O O O Ba Mo O O O O Ba Mo O O O O Ba Mo O O Ta N Ta N Ta N Ta N Ta N Ta N Ta N Ta N Ta N Ta N Ta N Ta N Ta N Ta N Ta N Ta N Ta N Ta N Ta N Ta N", "substrate_atoms": 36, "positions_from_the_learned_potential_A": [[1.22, 3.56, 6.83], [4.35, 2.03, 6.83], [2.79, 5.59, 7.76], [5.58, 2.79, 7.82], [4.81, 4.1, 8.77], [0.78, 1.48, 8.76], [3.49, 1.49, 9.93], [2.09, 4.09, 9.93], [5.59, 0.0, 10.91], [2.79, 2.79, 10.91], [1.5, 2.1, 11.9], [4.09, 3.49, 11.9], [4.09, 0.69, 13.07], [1.5, 4.9, 13.07], [0.0, 2.79, 14.07], [2.79, 0.0, 14.07], [2.1, 1.3, 15.06], [3.49, 4.29, 15.06], [0.69, 4.29, 16.23], [4.9, 1.3, 16.23], [2.79, 2.79, 17.22], [0.0, 0.0, 17.22], [4.29, 4.9, 18.22], [1.3, 0.69, 18.22], [1.3, 3.49, 19.39], [4.29, 2.1, 19.39], [2.8, 5.58, 20.25], [0.0, 2.79, 20.37], [4.85, 4.03, 21.42], [0.73, 1.52, 21.4], [3.56, 1.4, 22.44], [2.12, 4.17, 22.48], [0.09, 0.06, 23.57], [2.99, 2.85, 23.28], [1.74, 2.2, 24.5], [4.33, 3.44, 24.2], [4.49, 5.05, 37.97], [3.09, 3.65, 37.07], [3.1, 5.05, 35.38], [1.7, 3.65, 34.5], [4.5, 5.05, 32.8], [3.1, 3.65, 31.92], [3.09, 5.05, 30.21], [1.7, 3.69, 29.41], [1.7, 5.04, 27.66], [3.09, 3.65, 26.87], [1.7, 5.05, 37.97], [0.3, 3.65, 37.07], [0.3, 5.05, 35.38], [4.49, 3.65, 34.5], [1.7, 5.05, 32.8], [0.31, 3.65, 31.92], [0.31, 5.05, 30.21], [4.5, 3.63, 29.32], [4.49, 5.04, 27.59], [0.3, 3.66, 26.83], [4.49, 2.26, 37.97], [3.09, 0.86, 37.07], [3.1, 2.26, 35.38], [1.7, 0.86, 34.5], [4.5, 2.26, 32.8], [3.1, 0.86, 31.92], [3.08, 2.26, 30.2], [1.7, 0.82, 29.4], [1.7, 2.25, 26.46], [3.1, 0.84, 26.84], [1.7, 2.26, 37.97], [0.3, 0.86, 37.07], [0.3, 2.26, 35.38], [4.49, 0.86, 34.5], [1.7, 2.26, 32.8], [0.31, 0.86, 31.92], [0.33, 2.26, 30.2], [4.5, 0.88, 29.31], [4.5, 2.25, 27.59], [0.28, 0.82, 26.76]], "relaxed_positions_A": [[1.22, 3.56, 6.83], [4.35, 2.03, 6.83], [2.79, 5.59, 7.76], [5.58, 2.79, 7.82], [4.81, 4.1, 8.77], [0.78, 1.48, 8.76], [3.49, 1.49, 9.93], [2.09, 4.09, 9.93], [5.59, 0.0, 10.91], [2.79, 2.79, 10.91], [1.5, 2.1, 11.9], [4.09, 3.49, 11.9], [4.09, 0.69, 13.07], [1.5, 4.9, 13.07], [0.0, 2.79, 14.07], [2.79, 0.0, 14.07], [2.1, 1.3, 15.06], [3.49, 4.29, 15.06], [0.69, 4.29, 16.23], [4.9, 1.3, 16.23], [2.79, 2.79, 17.22], [0.0, 0.0, 17.22], [4.29, 4.9, 18.22], [1.3, 0.69, 18.22], [1.3, 3.49, 19.39], [4.29, 2.1, 19.39], [2.79, 5.59, 20.34], [-0.0, 2.79, 20.38], [4.86, 4.06, 21.39], [0.73, 1.54, 21.4], [3.59, 1.43, 22.43], [2.09, 4.23, 22.53], [0.06, 0.09, 23.65], [2.98, 2.88, 23.27], [1.72, 2.17, 24.49], [4.35, 3.47, 24.19], [4.49, 5.04, 37.97], [3.1, 3.64, 37.07], [3.1, 5.04, 35.38], [1.7, 3.64, 34.5], [4.5, 5.04, 32.8], [3.1, 3.64, 31.92], [3.1, 5.04, 30.22], [1.7, 3.71, 29.41], [1.7, 5.04, 27.68], [3.08, 3.65, 26.88], [1.7, 5.04, 37.97], [0.3, 3.64, 37.07], [0.3, 5.04, 35.38], [4.49, 3.64, 34.5], [1.7, 5.04, 32.8], [0.31, 3.64, 31.92], [0.31, 5.04, 30.23], [4.5, 3.61, 29.3], [4.49, 5.03, 27.56], [0.31, 3.65, 26.84], [4.49, 2.25, 37.97], [3.1, 0.85, 37.07], [3.1, 2.25, 35.38], [1.7, 0.85, 34.5], [4.5, 2.25, 32.8], [3.1, 0.85, 31.92], [3.09, 2.25, 30.19], [1.7, 0.79, 29.4], [1.71, 2.25, 26.44], [3.1, 0.82, 26.82], [1.7, 2.25, 37.97], [0.3, 0.85, 37.07], [0.3, 2.25, 35.38], [4.49, 0.85, 34.5], [1.7, 2.25, 32.8], [0.31, 0.85, 31.92], [0.32, 2.25, 30.18], [4.5, 0.88, 29.29], [4.5, 2.24, 27.58], [0.29, 0.81, 26.76]], "largest_force_eV_per_A": 0.029}, "run_times": ["structure search with the learned potential PET-MAD and D3 (76 atoms): 162 s on 16 vCPUs (AMD EPYC).", "r²SCAN+rVV10 potentials and edges of a bulk crystal in our DFT code (12 atoms): 6 s on 16 vCPUs (AMD EPYC).", "HSE06 band edges of a bulk crystal in our DFT code (12 atoms): 9 s on 16 vCPUs (AMD EPYC).", "r²SCAN+rVV10 relaxation of a slab in our DFT code, 3 runs (36 to 76 atoms): 59 to 240 s each on 16 vCPUs (AMD EPYC, Intel Xeon).", "r²SCAN+rVV10 single point of a slab in our DFT code, 3 runs (36 to 76 atoms): 29 to 106 s each on 16 vCPUs (AMD EPYC)."]}